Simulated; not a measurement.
{"formula": "Mg3Zn3Al8", "space_group": "Immm", "property": "Bader charges", "method": {"name": "r²SCAN, with Bader's analysis of the density", "program": "our DFT code", "known_error": "In our tests on over 100 crystals, our DFT code's and VASP's mean charges of an element differed by 0.01 e in the median, and by about 0.3 e at most, in perchlorates, where our DFT code's match a calculation with all the electrons."}, "notes": ["Sites are numbered by element in the order of the structure's list, and are given only where an element's atoms differ by 0.05 e or more.", "A Bader charge is not an oxidation state: in a salt it's usually smaller, and in an alloy it also counts how the atoms share the space.", "Our own script averages the atoms' charges, and gives any maximum of the density on a bond between two like atoms of a non-metal or metalloid to those atoms.", "Electrons between the atoms, as in an electride, count as an atom's unless the density has a maximum there."], "structure": {"cell": {"a": 4.204, "b": 10.143, "c": 11.575}, "sites": [["Mg", "2a", 0, 0, 0], ["Mg", "4i", 0, 0, 0.2867], ["Zn", "2d", 0.5, 0, 0.5], ["Zn", "4h", 0, 0.1605, 0.5], ["Al", "8l", 0, 0.2914, 0.1469], ["Al", "8l", 0, 0.371, 0.3664]], "relaxed_in": "r²SCAN", "starting_structure": "a guess, made by putting other elements into a known structure and scaling its cell"}, "values": {"mean_charges_e": {"Mg": 1.54, "Zn": -0.8, "Al": -0.28}, "charges_of_unlike_sites_e": {"Zn1": -0.65, "Zn2": -0.88, "Al1": 0.06, "Al2": -0.61}, "mean_basin_volumes_Å3": {"Mg": 6.8, "Zn": 20.0, "Al": 20.8}}, "ground_state": {"method": "r²SCAN", "program": "our DFT code", "energy_above_hull_meV_per_atom": 102, "magnetic_order": "none"}, "run_times": {"this_property": ["Our DFT code, r²SCAN single point with Bader charges (14 atoms, 375 k-points): 13 s on 16 vCPUs (AMD EPYC)."]}}